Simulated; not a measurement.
{"formula": "La5Ru2Te2", "space_group": "Cmce", "property": "magnetic ground state among collinear orders", "method": {"name": "r²SCAN+rVV10", "program": "dft", "known_error": "On metals with no moment on V to Ni or in an f shell in our tests, it told rightly whether a magnet has a net moment or is an antiferromagnet in 4 of 7, gave moments to 7 of 18 that have no magnetic order, and made weak magnets' moments several times too large. Its competing phases and elements may have used any of our builds. Put on one zero, their energies agreed within 0.13 meV per atom in nine of ten, but about one magnetic run in fifty ended in another state."}, "notes": ["The moments are spins alone, and a site's is that within a sphere whose radius is about 0.4 of its atom's shortest bond.", "A label such as La1 counts that element's sites, in the structure's order.", "The values with spin–orbit coupling rest on a further run, with no atom moved and the spins started along c. All the others leave it out.", "The polarisation is averaged over about 0.1 eV."], "caution": "Some of these results are doubtful; see the notes after them.", "values": {"magnetic_order": "ferromagnetic", "kind_of_order_is_decided_in_this_method": false, "net_moment_μB_per_formula_unit": 0.36, "magnetisation_T": 0.016, "site_moments_μB": {"La1": 0.04}, "spin_polarisation_at_fermi_level_percent": 2, "with_spin_orbit": {"net_spin_moment_μB_per_formula_unit": 0.71}, "without_it_on_the_same_k_points": {"net_spin_moment_μB_per_formula_unit": 0.72}}, "structure": {"cell": {"a": 16.222, "b": 8.059, "c": 8.032}, "sites": [["La", "4a", 0, 0, 0], ["La", "16g", 0.1161, 0.1629, 0.3381], ["Ru", "8f", 0, 0.1485, 0.6448], ["Te", "8d", 0.2078, 0, 0]], "relaxed_in": "r²SCAN+rVV10", "starting_structure": "a guess, made by putting other elements into a known structure and scaling its cell"}, "ground_state": {"method": "r²SCAN+rVV10", "program": "dft", "energy_above_hull_meV_per_atom": 63}, "notes_on_the_results": {"notes": ["The magnetic order is undecided, since a rougher run with opposed spins, which are slight within the atomic spheres, ended near or below parallel spins and wasn't followed up. The values are for the lowest of the other states. DFT often gives a metal weak moments that the real one lacks, so this one's may not be real.", "No state is clearly lower than this one, of those found from nine collinear starts. One rougher run, whose opposed spins are slight within the atomic spheres, ended 1.2 meV per magnetic atom below parallel spins, and isn't counted among the other states. The atoms that count as magnetic here are 1/5 of the La.", "Its states at the Fermi level have no value with spin–orbit coupling, since the ground state and the further runs with it and without it don't all have the same net moment, which may or may not be the coupling's doing."]}}